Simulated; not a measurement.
{"property": "local vibrational modes of a defect", "host": "β-Si₃N₄", "formula": "Si3N4", "defect": "P on a site of Si", "symbol": "P_Si", "charge": "+1", "space_group_of_the_host": "P6_3/m", "series": ["Local modes of an atom on a site of Si in β-Si₃N₄", "Local modes of P_Si in β-Si₃N₄, by charge", "Local modes of P_Si(+1) across hosts"], "method": "Every value is calculated by DFT, and not measured, in the plane-wave PAW program VASP 6.6.1, and is in the meta-GGA r²SCAN unless it's under another method's name. The cell has 84 sites, on the lattice of r²SCAN in our DFT code, with one mean-value k-point, a cutoff of 500 eV and the PAW files N_GW_new, P_GW and Si. Its charge has a uniform background, and its forces no correction for that. Each run began with a rough one in PBEsol, from neutral atoms, whose mismatch in charge can set off a BRMIX warning there. The form and spin that it starts from were the lowest at this charge in HSE06, in a search of many sites, shapes and spins in our DFT code, on an earlier build, in which this charge is stable for some Fermi levels. That leaves out states whose carrier spreads into the host's bands. Such a search misses a lower form in about 4% of cases. r²SCAN relaxed that start, and moved the light atom (P#1) by ±0.02 Å along three axes. The other force constants began as the perfect supercell's in r²SCAN, with guessed springs for new bonds. Those that a local mode needs were then calculated, by further moves along it, until at least 95% of it lay along calculated moves. That analysis is by our own code. To compare methods, the screened hybrid HSE06 and the GGAs PBEsol and RPBE were each set to relax the defect in that cell, and to move one light atom there along its stiffest axis. All keep that one lattice. Each method's own would change its values. There is no dispersion term, spin–orbit coupling, temperature or zero-point expansion of the lattice.", "lab_check": "For modes of heavier atoms, r²SCAN passed a check against 45 measured lines in semiconductors, with none in an oxide. It found no mode for one. Its harmonic values of the rest were 2.0% off on average and 9% at worst, and its changes between defects in one host were 8% off, with the right sign in 269 of the 270 that were over 3%. HSE06 was about 2% off, and PBEsol and RPBE 3 to 4% too low. Over both H and heavier atoms, 45 isotope shifts were 4.6% off. Most of the measured lines were read in abstracts, reviews and tables, and no mode in a gap of the host's bands was among them.", "known_error": "In 95 defects in oxides, nitrides and other crystals with wide gaps, a cell of about twice this size changed local modes by 0.5% on average and 2.6% at most, but for one that relaxed otherwise. A 2×2×2 k-mesh changed those of about 120 defects by 0.2% on average and 3% at most. Harder PAW files at 950 eV changed 115 defects' modes by 0.5% on average and 7% at most. Moving every atom changed three defects' by at most 0.2%. A mode near a band's edge can count as local in one cell and not in another, and one can be missed if it's weakly localised, above all in a gap, or if it lies mostly on a displaced neighbour. Under 1,000 cm⁻¹ HSE06's values, which come from its forces, are now and then rough. ", "definitions": "A local mode here lies outside the perfect crystal's phonon bands (over 1% above their top, or in a gap and 2.5% clear of them), and has at least 30% of its kinetic energy on the light atoms and their neighbours. The defect's other atoms may have modes of their own, which are given apart, and only where they were calculated and lie over 2% above the bands. The point group is that of the atoms within about 3 Å of the defect, to 0.05 Å. Modes that it makes degenerate are given as one, at their mean, since the cell's shape and its k-points can split them, and can lower the point group too. Wavenumbers are harmonic unless they're called anharmonic, and are for each element's commonest isotope. Whether a mode shows in infrared absorption or Raman scattering isn't calculated. A light atom's force constants and own wavenumbers are with every other atom held, along its three principal axes, and aren't lines of a spectrum. Its quartiles are those of the wavenumbers among which its kinetic energy along that axis is shared once all atoms move. Inside the host's bands these are rough, since they rest mostly on the perfect crystal's force constants, and are no sharp lines. A small v is a vacancy.", "structure_in_r²SCAN": {"shape": "One P lies on a 4-fold site of Si, with 4 N at 1.65 to 1.66 Å.", "point_group": "Cs", "atoms_Å": {"P#1": "0.000 0.000 0.000", "N#2": "-1.520 -0.654 0.002", "N#3": "0.810 -0.441 -1.382", "N#4": "0.812 -0.438 1.381", "N#5": "-0.173 1.653 -0.002"}, "largest_force_left_eV/Å": 0.004}, "electrons_in_r²SCAN": {"net_spin_μB": 0, "least_gap_within_one_spin_at_the_k_point_eV": 5.13, "energies_of_other_net_spins_above_it_unrelaxed_eV": {"2 μB": 5.2}}, "top_of_the_host's_phonon_bands_in_r²SCAN": "1121 cm⁻¹, from the force constants of a perfect cell of 168 sites. Those lack the long-range field of the longest longitudinal optical waves, which may lie higher, or in a gap. Without that field a gap among the optical bands can also close, and a mode in it then isn't listed.", "local_modes": "In r²SCAN none was found about P#1, whose motion is shared among the host's own modes, or only weakly localised.", "light_atoms_in_r²SCAN": [{"atom": "P#1", "neighbours_Å": {"N#2": 1.655, "N#4": 1.661, "N#3": 1.661, "N#5": 1.662}, "principal_axes": [{"axis": "0.00 -0.01 1.00", "force_constant_eV/Å²": 46.8, "own_wavenumber_cm⁻¹": 641, "quartiles_cm⁻¹": [360, 590, 710]}, {"axis": "0.88 -0.47 -0.01", "force_constant_eV/Å²": 45.4, "own_wavenumber_cm⁻¹": 631, "quartiles_cm⁻¹": [370, 590, 710]}, {"axis": "0.47 0.88 0.01", "force_constant_eV/Å²": 41.6, "own_wavenumber_cm⁻¹": 605, "quartiles_cm⁻¹": [330, 560, 700]}]}], "own_wavenumber_of_P#1_along_its_stiffest_axis": {"by_method_cm⁻¹": {"r²SCAN": 641, "HSE06": 649, "PBEsol": 633, "RPBE": 633}, "methods'_range_as_%_of_their_mean": 2.6}, "bonds_by_method_Å": {"mean from P#1 to N#2, N#4, N#3 and N#5": {"r²SCAN": 1.66, "HSE06": 1.659, "PBEsol": 1.662, "RPBE": 1.665}}, "host_crystal": {"primitive_cell_Å": ["0.0000 0.0000 -2.9061", "3.8027 -6.5865 0.0000", "-7.6055 0.0000 0.0000"], "supercell_matrices": {"84 sites": [[2, 1, 0], [2, -1, -1], [-2, 0, -1]]}}, "run_times": ["r²SCAN relaxation, force constants and local modes, in VASP, in the small cell (84 atoms): 535 s on 16 vCPUs (AMD EPYC).", "HSE06 relaxation and displacements, in VASP, in the small cell (84 atoms): 375 s on 16 vCPUs (Intel Xeon).", "PBEsol relaxation and displacements, in VASP, in the small cell (84 atoms): 153 s on 16 vCPUs (AMD EPYC).", "RPBE relaxation and displacements, in VASP, in the small cell (84 atoms): 175 s on 16 vCPUs (AMD EPYC).", "r²SCAN single point at another spin, in VASP, in the small cell (84 atoms): 92 s on 16 vCPUs (AMD EPYC)."]}